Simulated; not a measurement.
{"series": "Rh clusters on bare α-MoO₃(010)", "what_changes": "the number of atoms", "about": "These values are gathered from the members' own records, and the series may have further members that aren't given here. A pair of members is compared in the methods that have both. The methods disagree on it if two put it in opposite orders, each by more than any stated margin, and it's otherwise too close to tell if one is within that margin. Signs are counted likewise. A percentage is null where the mean size is within the margin. Agreement between methods doesn't show that they're right.", "quantities": [{"quantity": "heaped less flat, for the whole cluster (positive if flat is lower), in eV", "methods_and_checks": ["Slab DFT in our DFT code, on the lowest flat and heaped clusters that a search with learned potentials and DFT found. Each semilocal method relaxed those, and any hybrid's or VASP's values are single points. A positive binding is a gain. One that breaks or much stretches a bond of the slab counts as reacted, and is used only where no other was found, or where most clusters react. A cluster is heaped if an atom sits on top of others, or stands over 1.2 Å above one and clearly further from the slab, so an upright one counts. Any other is called flat, and can be tilted, puckered or even three-dimensional. Either may be a saddle. This method missed our own marks against measurements. In r²SCAN+rVV10, dimers' binding on metals had a median error of 47% (0.09 eV; always guessing the measured median gives 34%), too strong in 6 of 14, with the right sign in 10 of 11 changes over 0.1 eV. Lone atoms' binding, nearly all on metals, had a median error of 26% (0.53 eV; always guessing the measured median gives 15%), too strong in 21 of 26, with the right sign in 48 of 62 changes over 0.1 eV. Whether the flat cluster of six is the lower gave the observed wetting in 50 of 59 pairs, and wrongly said 'wets' in 9 and 'does not wet' in 0, while guessing that metals alone are wetted gets 50. No nitride, silica or passivated face was among these. The search can miss a form's lowest cluster, and the slab, its mesh or a sheet's cell can be too small. A search of twice the effort from another seed, on 25 random pairs whose surface mostly stays intact, ended over 0.1 eV lower for 8 of 129 structures and as much higher for 1 (by at most 1.2 eV, or 11% of that one's binding against free atoms). It found 6 forms that the first hadn't, and missed 3. With a denser mesh (and a metal one layer thicker) or a wider sheet, the binding per atom of 12 clusters of four against free atoms moved by at most 0.09 eV (2%). Heaped less flat moved by at most 0.11 eV (10% of its mean size), but for one case whose new search missed the lowest heap, by 2.0 eV."], "members": [{"member": "2 atoms", "note": "Its heaped form reaches 1.9 Å deeper than the flat one, into the surface or a hollow of it, and so isn't a mound on top. Its own record lists doubts.", "r²SCAN+rVV10": 0.26, "PBEsol": 0.12, "rev-vdW-DF2": 0.28, "HSE06+D3(BJ)": -0.13}, {"member": "3 atoms", "note": "Its heaped form reaches 2.0 Å deeper than the flat one, into the surface or a hollow of it, and so isn't a mound on top. Its own record lists doubts.", "r²SCAN+rVV10": 0.22, "PBEsol": 0.08, "rev-vdW-DF2": 0.23}, {"member": "4 atoms", "note": "Its heaped form reaches 2.0 Å deeper than the flat one, into the surface or a hollow of it, and so isn't a mound on top. Its own record lists doubts.", "r²SCAN+rVV10": -0.28, "PBEsol": -0.12, "rev-vdW-DF2": 0.08, "HSE06+D3(BJ)": -0.64}, {"member": "5 atoms", "note": "Its heaped form reaches 1.9 Å deeper than the flat one, into the surface or a hollow of it, and so isn't a mound on top. Its own record lists doubts.", "r²SCAN+rVV10": -0.41, "PBEsol": -0.36, "rev-vdW-DF2": -0.32}, {"member": "6 atoms", "note": "Its heaped form reaches 2.3 Å deeper than the flat one, into the surface or a hollow of it, and so isn't a mound on top. Its own record lists doubts.", "r²SCAN+rVV10": 0.13, "PBEsol": 0.07, "rev-vdW-DF2": 0.29, "HSE06+D3(BJ)": -0.49}], "agreement": {"margin": 0.05, "all methods": {"on_each_member's_sign": {"agree": 2, "disagree": 3}, "on_each_pair's_order": {"agree": 7, "disagree": 1, "too_close_to_tell": 2}}, "PBEsol against r²SCAN+rVV10": {"on_each_member's_sign": {"agree": 5, "disagree": 0}, "on_each_pair's_order": {"agree": 7, "disagree": 0, "too_close_to_tell": 3}, "mean_difference": -0.026, "mean_absolute_difference_as_percent_of_the_mean_size": 42.3, "mean_absolute_difference_in_changes_between_members_as_percent_of_their_mean_size": 42.9}, "rev-vdW-DF2 against r²SCAN+rVV10": {"on_each_member's_sign": {"agree": 4, "disagree": 1}, "on_each_pair's_order": {"agree": 7, "disagree": 1, "too_close_to_tell": 2}, "mean_difference": 0.128, "mean_absolute_difference_as_percent_of_the_mean_size": 49.2, "mean_absolute_difference_in_changes_between_members_as_percent_of_their_mean_size": 45.7}, "HSE06+D3(BJ) against r²SCAN+rVV10": {"on_each_member's_sign": {"agree": 1, "disagree": 2}, "on_each_pair's_order": {"agree": 3, "disagree": 0}, "mean_difference": -0.457, "mean_absolute_difference_as_percent_of_the_mean_size": 204.5, "mean_absolute_difference_in_changes_between_members_as_percent_of_their_mean_size": 48.1}}}, {"quantity": "binding of the last atom, against a lone adatom, in eV", "methods_and_checks": ["Slab DFT in our DFT code, on the lowest flat and heaped clusters that a search with learned potentials and DFT found. Each semilocal method relaxed those, and any hybrid's or VASP's values are single points. A positive binding is a gain. One that breaks or much stretches a bond of the slab counts as reacted, and is used only where no other was found, or where most clusters react. A cluster is heaped if an atom sits on top of others, or stands over 1.2 Å above one and clearly further from the slab, so an upright one counts. Any other is called flat, and can be tilted, puckered or even three-dimensional. Either may be a saddle. This method missed our own marks against measurements. In r²SCAN+rVV10, dimers' binding on metals had a median error of 47% (0.09 eV; always guessing the measured median gives 34%), too strong in 6 of 14, with the right sign in 10 of 11 changes over 0.1 eV. Lone atoms' binding, nearly all on metals, had a median error of 26% (0.53 eV; always guessing the measured median gives 15%), too strong in 21 of 26, with the right sign in 48 of 62 changes over 0.1 eV. Whether the flat cluster of six is the lower gave the observed wetting in 50 of 59 pairs, and wrongly said 'wets' in 9 and 'does not wet' in 0, while guessing that metals alone are wetted gets 50. No nitride, silica or passivated face was among these. The search can miss a form's lowest cluster, and the slab, its mesh or a sheet's cell can be too small. A search of twice the effort from another seed, on 25 random pairs whose surface mostly stays intact, ended over 0.1 eV lower for 8 of 129 structures and as much higher for 1 (by at most 1.2 eV, or 11% of that one's binding against free atoms). It found 6 forms that the first hadn't, and missed 3. With a denser mesh (and a metal one layer thicker) or a wider sheet, the binding per atom of 12 clusters of four against free atoms moved by at most 0.09 eV (2%). Heaped less flat moved by at most 0.11 eV (10% of its mean size), but for one case whose new search missed the lowest heap, by 2.0 eV."], "members": [{"member": "2 atoms", "note": "Its heaped form reaches 1.9 Å deeper than the flat one, into the surface or a hollow of it, and so isn't a mound on top. Its own record lists doubts.", "r²SCAN+rVV10": 0.42, "PBEsol": 0.66, "rev-vdW-DF2": 0.58, "HSE06+D3(BJ)": 0.05}, {"member": "3 atoms", "note": "Its heaped form reaches 2.0 Å deeper than the flat one, into the surface or a hollow of it, and so isn't a mound on top. Its own record lists doubts.", "r²SCAN+rVV10": 0.33, "PBEsol": 0.56, "rev-vdW-DF2": 0.5}, {"member": "5 atoms", "note": "Its heaped form reaches 1.9 Å deeper than the flat one, into the surface or a hollow of it, and so isn't a mound on top. Its own record lists doubts.", "r²SCAN+rVV10": 0.4, "PBEsol": 0.79, "rev-vdW-DF2": 0.65}], "agreement": {"margin": 0.05, "all methods": {"on_each_member's_sign": {"agree": 2, "disagree": 0, "too_close_to_tell": 1}, "on_each_pair's_order": {"agree": 2, "disagree": 0, "too_close_to_tell": 1}}, "PBEsol against r²SCAN+rVV10": {"on_each_member's_sign": {"agree": 3, "disagree": 0}, "on_each_pair's_order": {"agree": 2, "disagree": 0, "too_close_to_tell": 1}, "mean_difference": 0.287, "mean_absolute_difference_as_percent_of_the_mean_size": 74.8, "mean_absolute_difference_in_changes_between_members_as_percent_of_their_mean_size": 177.8}, "rev-vdW-DF2 against r²SCAN+rVV10": {"on_each_member's_sign": {"agree": 3, "disagree": 0}, "on_each_pair's_order": {"agree": 2, "disagree": 0, "too_close_to_tell": 1}, "mean_difference": 0.193, "mean_absolute_difference_as_percent_of_the_mean_size": 50.4, "mean_absolute_difference_in_changes_between_members_as_percent_of_their_mean_size": 100.0}}}, {"quantity": "energy per atom over the bulk metal, in eV", "methods_and_checks": ["Slab DFT in our DFT code, on the lowest flat and heaped clusters that a search with learned potentials and DFT found. Each semilocal method relaxed those, and any hybrid's or VASP's values are single points. A positive binding is a gain. One that breaks or much stretches a bond of the slab counts as reacted, and is used only where no other was found, or where most clusters react. A cluster is heaped if an atom sits on top of others, or stands over 1.2 Å above one and clearly further from the slab, so an upright one counts. Any other is called flat, and can be tilted, puckered or even three-dimensional. Either may be a saddle. This method missed our own marks against measurements. In r²SCAN+rVV10, dimers' binding on metals had a median error of 47% (0.09 eV; always guessing the measured median gives 34%), too strong in 6 of 14, with the right sign in 10 of 11 changes over 0.1 eV. Lone atoms' binding, nearly all on metals, had a median error of 26% (0.53 eV; always guessing the measured median gives 15%), too strong in 21 of 26, with the right sign in 48 of 62 changes over 0.1 eV. Whether the flat cluster of six is the lower gave the observed wetting in 50 of 59 pairs, and wrongly said 'wets' in 9 and 'does not wet' in 0, while guessing that metals alone are wetted gets 50. No nitride, silica or passivated face was among these. The search can miss a form's lowest cluster, and the slab, its mesh or a sheet's cell can be too small. A search of twice the effort from another seed, on 25 random pairs whose surface mostly stays intact, ended over 0.1 eV lower for 8 of 129 structures and as much higher for 1 (by at most 1.2 eV, or 11% of that one's binding against free atoms). It found 6 forms that the first hadn't, and missed 3. With a denser mesh (and a metal one layer thicker) or a wider sheet, the binding per atom of 12 clusters of four against free atoms moved by at most 0.09 eV (2%). Heaped less flat moved by at most 0.11 eV (10% of its mean size), but for one case whose new search missed the lowest heap, by 2.0 eV."], "members": [{"member": "2 atoms", "note": "Its heaped form reaches 1.9 Å deeper than the flat one, into the surface or a hollow of it, and so isn't a mound on top. Its own record lists doubts.", "r²SCAN+rVV10": 2.09, "PBEsol": 2.12, "rev-vdW-DF2": 2.06}, {"member": "3 atoms", "note": "Its heaped form reaches 2.0 Å deeper than the flat one, into the surface or a hollow of it, and so isn't a mound on top. Its own record lists doubts.", "r²SCAN+rVV10": 2.05, "PBEsol": 2.04, "rev-vdW-DF2": 1.99}, {"member": "4 atoms", "note": "Its heaped form reaches 2.0 Å deeper than the flat one, into the surface or a hollow of it, and so isn't a mound on top. Its own record lists doubts.", "r²SCAN+rVV10": 1.92, "PBEsol": 1.92, "rev-vdW-DF2": 1.91}, {"member": "5 atoms", "note": "Its heaped form reaches 1.9 Å deeper than the flat one, into the surface or a hollow of it, and so isn't a mound on top. Its own record lists doubts.", "r²SCAN+rVV10": 1.92, "PBEsol": 1.87, "rev-vdW-DF2": 1.87}, {"member": "6 atoms", "note": "Its heaped form reaches 2.3 Å deeper than the flat one, into the surface or a hollow of it, and so isn't a mound on top. Its own record lists doubts.", "r²SCAN+rVV10": 1.92, "PBEsol": 1.92, "rev-vdW-DF2": 1.87}], "agreement": {"margin": 0.04, "all methods": {"on_each_member's_sign": {"agree": 5, "disagree": 0}, "on_each_pair's_order": {"agree": 6, "disagree": 0, "too_close_to_tell": 4}}, "PBEsol against r²SCAN+rVV10": {"on_each_member's_sign": {"agree": 5, "disagree": 0}, "on_each_pair's_order": {"agree": 6, "disagree": 0, "too_close_to_tell": 4}, "mean_difference": -0.006, "mean_absolute_difference_as_percent_of_the_mean_size": 0.9, "mean_absolute_difference_in_changes_between_members_as_percent_of_their_mean_size": 36.2}, "rev-vdW-DF2 against r²SCAN+rVV10": {"on_each_member's_sign": {"agree": 5, "disagree": 0}, "on_each_pair's_order": {"agree": 6, "disagree": 0, "too_close_to_tell": 4}, "mean_difference": -0.04, "mean_absolute_difference_as_percent_of_the_mean_size": 2.0, "mean_absolute_difference_in_changes_between_members_as_percent_of_their_mean_size": 25.5}}}]}